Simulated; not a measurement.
{"formula": "TaNb15", "space_group": "Cmmm", "property": "pair of antisites", "of": {"defect": "Nb and Ta on each other's sites", "charge": 0}, "method": {"name": "r²SCAN supercell, relaxed in a fixed cell", "program": "dft", "known_error": "It wasn't checked against measurement; in our tests larger cells changed it by up to 0.52 eV, and may change it by more where the two atoms aren't neighbours or leave their sites."}, "notes": ["Two nearby atoms of unlike elements, from among Nb and Ta, were exchanged in a supercell of 48 atoms that repeats every 9.3 Å, and all atoms were relaxed in the fixed cell.", "An element's sites are numbered in the order in which the structure lists them.", "The values leave out spin–orbit coupling."], "values": {"energy_to_exchange_two_nearby_atoms_eV": -0.02}, "structure": {"cell": {"a": 6.61, "b": 9.327, "c": 9.354}, "sites": [["Ta", "2a", 0, 0, 0], ["Nb", "2b", 0.5, 0, 0], ["Nb", "2c", 0.5, 0, 0.5], ["Nb", "2d", 0, 0, 0.5], ["Nb", "4e", 0.25, 0.25, 0], ["Nb", "4f", 0.25, 0.25, 0.5], ["Nb", "8n", 0, 0.2483, 0.2481], ["Nb", "8o", 0.2514, 0, 0.2512]], "relaxed_in": "r²SCAN", "starting_structure": "a guess, made by putting other elements into another crystal's structure, and relaxing or resizing it with learned potentials"}, "ground_state": {"method": "r²SCAN", "program": "dft", "energy_above_hull_meV_per_atom": 1, "magnetic_order": "none"}, "notes_on_the_results": {"notes": ["The cheapest pair is Nb7–Ta (2.88 Å), whose exchange takes −0.02 eV. Since that is below zero, the crystal is lower with some atoms exchanged than in this order.", "The mean distance to the atoms that were nearest to each site goes from 2.86 to 2.87 Å with Ta on Nb7's site (8 Nb) and from 2.87 to 2.85 Å with Nb on Ta's site (7 Nb and 1 Ta).", "A learned potential (PET-OMat) gave DFT its first guesses, and found no other low minimum by pushing the atoms around this pair, leaving aside any in which it goes back. Also relaxed: Nb1–Ta (3.30 Å), at the same energy; Nb5–Ta (5.48 Å), at the same energy; Nb3–Ta (4.68 Å), at the same energy; Nb4–Ta (2.86 Å), at the same energy; Nb6–Ta (3.28 Å), 0.01 eV higher; Nb2–Ta (5.73 Å), 0.02 eV higher."]}, "run_times": {"this_property": ["The learned potential PET-OMat, relaxations of a supercell with an antisite pair (48 atoms, 7 defect positions): 16 s on 16 vCPUs (Intel Xeon).", "r²SCAN relaxation in a fixed cell, 8 runs (48 atoms, 3×3×3 k-mesh): from 18 s (3 steps) to 2.2 min (4 steps) on 16 vCPUs, summing to 7.2 min.", "r²SCAN single point, 22 runs: from 10 s (16 atoms, 486 k-points) to 3.8 min (48 atoms, 162 k-points) on 16 vCPUs, summing to 37 min.", "r²SCAN single point (16 atoms, 81 k-points): 17 s on 4 vCPUs (Intel Xeon).", "Together these used 12 vCPU-hours.", "Its runs, timed or not, include those on the perfect crystal."]}}